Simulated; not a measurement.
{"property": "energy of slip along a plane", "host": "ZnS", "host_structure": "zinc-blende", "slip": "slip by 1/2[1 -1 0] on (1 1 1), in the shuffle set", "condition": "−2% of biaxial strain", "series": ["The slip by 1/2[1 -1 0] on (1 1 1), in the shuffle set in zinc-blende ZnS, by biaxial strain"], "definition": "It's the generalised stacking-fault energy: the excess over the perfect crystal, for each unit of area, as the crystal above a plane slips on that below. Its highest value is the unstable fault energy, and isn't a dislocation's Peierls barrier. On the straight path the atoms and the cell relax only along the normal. Its second half mirrors its first. On the free path they also relax sideways, at right angles to the vector. No atom relaxes along the vector, and the plane keeps its smallest cell, so a lower route may exist. The strain lies in the fault's plane, and the crystal is free along the normal.", "method": "r²SCAN, with plane waves and PAW, in a leaning periodic cell of 14 atoms with no vacuum, and one slip plane in its 22 Å. The learned potential PET-MAD mapped 143 shifts, up to 1.3 Å to either side of the straight path, in the unstrained neutral crystal. Its lowest route gave the free path's starts. The plane waves faded out smoothly about a cutoff of 360 eV, with Gaussian smearing of 0.05 eV, and energies are taken to zero width. It was relaxed on 7×7×1 k-points, and its energy is on 12×12×1. The DFT code's search for lower electronic states ran on each final structure, and included magnetic ones. HSE06, PBEsol and LDA repeated the highest points as single points on r²SCAN's structures, at 300, 300 and 300 eV. The structures were scaled by 0.994 for PBEsol and 0.983 for LDA, which brings the pure host to that functional's own volume. HSE06 took the coarser mesh, and its energies add r²SCAN's change from that to the finer one. There is no spin–orbit coupling, and no vibration or temperature. Neighbours are listed out to 2.85 Å, or to 1.22 times the nearest one's distance if that is more.", "known_errors": "The energy of slip hasn't been checked against measurements. Cells half as long again moved six curves' tops by 0.3% on average. A search on a wider grid, with about four times the points, found no lower unbroken path for any of 20 curves drawn at random. The effect of strain or of carriers hasn't been checked against measurements.", "geometry_r2SCAN": {"vector_in_the_printed_cells_ang": [1.868, -3.235, 0.0], "its_length_ang": 3.735, "gap_between_the_atomic_planes_ang": 2.325}, "straight_path": {"highest_energy_mJ_per_m2": {"r2SCAN": 945, "HSE06": 914, "PBEsol": 894, "LDA": 951}, "agreement": "The methods agree on the sign. They span 57, or 6% of their mean size.", "its_share_of_the_vector": 0.5, "steepest_slope_r2SCAN_GPa": 8.43, "curve_r2SCAN": {"share_of_the_vector": [0.071, 0.143, 0.214, 0.286, 0.357, 0.429, 0.5], "energy_mJ_per_m2": [29.8, 120, 269, 469, 691, 874, 945], "restoring_stress_GPa": [2.23, 4.49, 6.65, 8.21, 8.06, 5.13, 0.0], "expansion_along_the_normal_ang": [0.0, -0.01, -0.02, -0.03, -0.02, 0.0, 0.01], "gap_on_the_mesh_eV": [3.14, 3.1, 3.04, 2.93, 2.74, 2.56, 2.52], "shortest_distance_across_the_plane_ang": ["Zn–S 2.33", "Zn–S 2.35", "Zn–S 2.39", "Zn–S 2.47", "Zn–S 2.58", "Zn–S 2.73", "Zn–S 2.90"]}, "at_the_highest_point_r2SCAN": {"on_the_coarser_mesh_mJ_per_m2": 947, "nearest_inequivalent_atoms": [{"element": "Zn", "height_ang": -4.31, "neighbours_ang": "3 S at 2.308, 1 S at 2.332", "bader_charge_e": 0.96}, {"element": "S", "height_ang": -1.98, "neighbours_ang": "3 Zn at 2.326, 1 Zn at 2.332", "bader_charge_e": -0.94}, {"element": "Zn", "height_ang": -1.11, "neighbours_ang": "3 S at 2.326", "bader_charge_e": 1.01}, {"element": "S", "height_ang": 1.11, "neighbours_ang": "3 Zn at 2.335", "bader_charge_e": -1.02}, {"element": "Zn", "height_ang": 2.01, "neighbours_ang": "1 S at 2.325, 3 S at 2.335", "bader_charge_e": 0.96}, {"element": "S", "height_ang": 4.33, "neighbours_ang": "3 Zn at 2.306, 1 Zn at 2.325", "bader_charge_e": -0.96}], "cell_ang": [[3.735, 0.0, 0.0], [1.868, 3.235, 0.0], [-0.934, -0.539, 22.074]], "atoms_ang": ["S 0.000 0.000 1.160", "Zn 1.868 1.078 1.980", "S 1.868 1.078 4.312", "Zn 3.735 2.157 5.135", "S 3.735 2.157 7.467", "Zn 0.000 0.000 8.338", "S 2.801 1.617 10.559", "Zn 4.669 2.696 11.455", "S 4.669 2.696 13.780", "Zn 0.934 0.539 14.598", "S 0.934 0.539 16.930", "Zn 2.801 1.617 17.751", "S 2.801 1.617 20.082", "Zn 4.669 2.696 20.903"]}}, "free_path": {"highest_energy_mJ_per_m2": {"r2SCAN": 818, "HSE06": 801, "PBEsol": 778, "LDA": 825}, "agreement": "The methods agree on the sign. They span 47, or 6% of their mean size.", "its_share_of_the_vector": 0.5, "curve_r2SCAN": {"share_of_the_vector": [0.071, 0.143, 0.214, 0.286, 0.357, 0.429, 0.5, 0.571, 0.643, 0.714, 0.786, 0.857, 0.929], "energy_mJ_per_m2": [29.6, 118, 260, 441, 628, 768, 818, 768, 628, 441, 260, 118, 29.6], "restoring_stress_GPa": [2.22, 4.36, 6.22, 7.21, 6.5, 3.73, 0.0, -3.73, -6.49, -7.21, -6.22, -4.36, -2.22], "expansion_along_the_normal_ang": [0.0, -0.01, -0.03, -0.05, -0.07, -0.09, -0.1, -0.09, -0.07, -0.05, -0.03, -0.01, 0.0], "move_to_the_side_ang": [-0.02, -0.06, -0.13, -0.25, -0.39, -0.56, -0.64, -0.56, -0.39, -0.25, -0.13, -0.06, -0.02], "gap_on_the_mesh_eV": [3.14, 3.1, 3.04, 2.92, 2.68, 2.53, 2.54, 2.53, 2.68, 2.92, 3.04, 3.1, 3.14], "shortest_distance_across_the_plane_ang": ["Zn–S 2.33", "Zn–S 2.35", "Zn–S 2.39", "Zn–S 2.46", "Zn–S 2.56", "Zn–S 2.71", "Zn–S 2.88", "Zn–S 2.71", "Zn–S 2.56", "Zn–S 2.46", "Zn–S 2.39", "Zn–S 2.35", "Zn–S 2.33"]}, "at_the_highest_point_r2SCAN": {"on_the_coarser_mesh_mJ_per_m2": 820, "nearest_inequivalent_atoms": [{"element": "Zn", "height_ang": -4.24, "neighbours_ang": "3 S at 2.309, 1 S at 2.329", "bader_charge_e": 0.96}, {"element": "S", "height_ang": -1.91, "neighbours_ang": "1 Zn at 2.292, 3 Zn at 2.330", "bader_charge_e": -0.95}, {"element": "Zn", "height_ang": -1.06, "neighbours_ang": "1 S at 2.292, 2 S at 2.331", "bader_charge_e": 1.02}, {"element": "S", "height_ang": 1.06, "neighbours_ang": "1 Zn at 2.314, 2 Zn at 2.355", "bader_charge_e": -1.03}, {"element": "Zn", "height_ang": 1.97, "neighbours_ang": "1 S at 2.314, 1 S at 2.322, 2 S at 2.355", "bader_charge_e": 0.96}, {"element": "S", "height_ang": 4.29, "neighbours_ang": "3 Zn at 2.307, 1 Zn at 2.322", "bader_charge_e": -0.96}], "cell_ang": [[3.735, 0.0, 0.0], [1.868, 3.235, 0.0], [-1.485, -0.857, 21.961]], "atoms_ang": ["S 0.060 0.034 1.223", "Zn 1.927 1.113 2.046", "S 1.930 1.114 4.375", "Zn 3.800 2.194 5.200", "S 3.746 2.163 7.528", "Zn -0.014 -0.008 8.378", "S 2.295 1.325 10.498", "Zn 4.137 2.389 11.408", "S 4.182 2.415 13.729", "Zn 0.447 0.258 14.550", "S 0.444 0.256 16.880", "Zn 2.312 1.335 17.703", "S 2.311 1.334 20.032", "Zn 4.178 2.412 20.855"]}}, "perfect_crystal_r2SCAN": {"space_group": "F-43m (216)", "unstrained_cell_to_which_the_indices_refer": {"a_ang": 5.39, "b_ang": 5.39, "c_ang": 5.39, "alpha": 90.0, "beta": 90.0, "gamma": 90.0}, "bulk_modulus_at_fixed_shape_and_sites_GPa": 79, "unstrained_gap_eV": 2.71, "stress_xx_yy_zz_GPa_tension_positive": [-3.4, -3.4, 0.0], "atoms": [{"element": "S", "neighbours_ang": "3 Zn at 2.310, 1 Zn at 2.325", "bader_charge_e": -0.97}, {"element": "Zn", "neighbours_ang": "3 S at 2.310, 1 S at 2.325", "bader_charge_e": 0.97}]}, "run_times": ["r²SCAN relaxation of the perfect crystal, in the DFT code (2 atoms): 7 s on 8 vCPUs (AMD EPYC).", "a search of paths of slip on the learned potential PET-MAD (8 atoms): 25 s on 16 vCPUs (AMD EPYC).", "r²SCAN single points of the perfect crystal, in the DFT code (14 atoms): 33 s on 8 vCPUs (Intel Xeon).", "r²SCAN relaxations and single points along a slip, in the DFT code, 3 runs (14 atoms): 56 to 268 s each on 16 vCPUs (AMD EPYC, AMD EPYC 9755, Intel Xeon).", "HSE06 single points on r²SCAN's structures, in the DFT code (14 atoms): 124 s on 16 vCPUs (Intel Xeon 6975P-C).", "PBEsol search for the perfect crystal's volume, in the DFT code (2 atoms): 4 s on 8 vCPUs (AMD EPYC).", "PBEsol single points on r²SCAN's structures, in the DFT code (14 atoms): 70 s on 16 vCPUs (Intel Xeon).", "LDA search for the perfect crystal's volume, in the DFT code (2 atoms): 4 s on 8 vCPUs (AMD EPYC).", "LDA single points on r²SCAN's structures, in the DFT code (14 atoms): 25 s on 16 vCPUs (Intel Xeon)."]}